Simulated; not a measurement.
{"property": "how strain changes a point defect's energies", "host": "silicon", "formula": "Si", "defect": "In on a site of Si paired with an interstitial Cr", "symbol": "In_Si–Cr_i", "method": "Plane-wave PAW DFT, in a supercell of 256 sites with one k-point away from Γ, Gaussian smearing of 0.01 eV and no symmetry, at 0 K and without vibrations, dispersion or spin–orbit coupling. Each charge starts from its own lowest site, structure and spin, which a search of many sites, rebonded shapes and random moves had found in r²SCAN and HSE06, without strain and with an older build. HSE06 relaxed the atoms to 0.005 eV/Å without strain, and to 0.01 at each strain of the series. DD-r²SCAN and r²SCAN each moved the atoms again, without strain. Each method has its own lattice and elastic constants, and its cutoff's middle is 390 eV in HSE06, 570 eV in DD-r²SCAN and 570 eV in r²SCAN. DD-r²SCAN is a dielectric-dependent global hybrid on r²SCAN, whose 8.5% of exact exchange is the inverse of r²SCAN's optical permittivity. G₀W₀ gives only the slope of the host's gap, on r²SCAN's orbitals and lattice and among 6×6×6 k-points, and warned that its gap or screening isn't converged. Each relaxed cell was searched for lower electronic states, with an open shell's net spin held. A strained one starts from the unstrained structure and magnetic order, so another form may come lower under strain. Dipoles come from the stress less the perfect supercell's, averaged over the defect's own symmetry. Charged formation energies have Kumagai and Oba's correction, with r²SCAN's static permittivity and its slope in the strain. Their dipoles take the band edge's own slope, in place of the program's estimated offset.", "known_error": "Against measurements, and as a share of their mean size, HSE06 missed the volumes of 12 dopants in Si, Ge, GaAs and diamond by 20% on average, the pressure shifts of 16 levels in Si, Ge, GaAs and InP by 19%, and the traceless dipoles of 6 defects in Si and diamond by 26%, with every clear sign right. Most of those levels' shifts are largely the band's own. No other host was checked, and so no oxide or nitride.", "definitions": "Strain and stress are positive in tension. The conventional cell's a lies along x and its b in the plane of x and y, and tensors are listed as xx, yy, zz, yz, xz and xy. The elastic dipole is minus the formation energy's slope in the strain, with the atoms' chemical potentials fixed. The relaxation volume is that energy's slope in the pressure, where 1 Å³ is 6.24 meV/GPa. It's the crystal's change of volume at a fixed number of sites. An atom's listed neighbours are only its nearest, and may leave out bonds that are over about a tenth longer. A charged defect's values depend on where its electrons go, and have the Fermi level tied to the valence band's top unless they name the conduction band. Where a strain splits either edge, dipoles and slopes take its mean, while the series takes the highest valence state and the lowest conduction one. Under biaxial strain the crystal is a film on the named plane with a free face, and under uniaxial stress a bar along the named direction with free sides, both by linear elasticity. Slopes are for the printed orientation under each equivalent plane or direction. The series takes at each sign the one that lowers the energy most, as if the defect could turn. Each charge is oriented and turned by itself, so the difference of two charges' printed slopes needn't be a level's.", "notes": [], "host_crystal": {"space_group": "Fd-3m", "a_b_c_Å": {"HSE06": [5.439, 5.439, 5.439], "DD-r²SCAN": [5.438, 5.438, 5.438], "r²SCAN": [5.444, 5.444, 5.444]}, "volume_per_atom_Å3": {"HSE06": 20.11, "DD-r²SCAN": 20.1, "r²SCAN": 20.17}, "bulk_modulus_GPa": {"HSE06": 98, "DD-r²SCAN": 99, "r²SCAN": 97}, "elastic_constants_in_HSE06_GPa": {"C11": 169, "C12": 63, "C44": 81}, "band_gap_eV": {"HSE06": 1.14, "DD-r²SCAN": 1.13, "r²SCAN": 0.77}, "gap_under_pressure_meV_per_GPa": {"HSE06": -17.8, "DD-r²SCAN": -17.0, "r²SCAN": -17.7, "G₀W₀": -15.4}, "dipole_to_add_per_unit_charge_for_the_conduction_band_in_HSE06_eV": [-1.7, -1.7, -1.7, 0.0, 0.0, 0.0]}, "states": [{"charge": 1, "net_spin_μB": 4, "structure_in_HSE06": {"point_group_within_0.04_Å": "m", "in_words": "One Cr lies between the sites, with 9 Si at 2.52 to 2.84 Å and 1 In at 2.61 Å. One In has 4 Si at 2.44 to 2.67 Å and 1 Cr at 2.61 Å, and lies 0.32 Å from a site of Si, which in the perfect crystal has 4 neighbours at a mean 2.35 Å. The host's other largest moves are Si by 0.40 Å. The largest moments, in μB, are 3.51 on Cr.", "nearest_atoms_Å": ["Cr -0.80 0.73 -0.72", "In 0.80 -0.73 0.72", "Si 2.14 -2.17 2.17", "Si -2.30 2.25 0.62", "Si -2.30 -0.62 -2.24", "Si 0.62 2.23 -2.23", "Si 2.03 0.88 -0.88", "Si -0.93 0.88 1.97", "Si -0.93 -1.97 -0.87", "Si -3.59 0.78 -0.78", "Si -0.80 0.79 -3.52", "Si -0.80 3.52 -0.79"]}, "Bader_charges_and_volumes_in_HSE06": "Cr +0.77 e and 12.4 Å³; In +0.25 e and 22.8 Å³", "elastic_dipole_eV": {"HSE06": [13.9, 10.2, 10.2, -2.7, 1.7, -1.7], "DD-r²SCAN": [13.6, 10.0, 10.0, -2.8, 1.7, -1.7], "r²SCAN": [12.9, 9.5, 9.5, -2.8, 1.7, -1.7]}, "relaxation_volume_Å3": {"HSE06": 18.7, "DD-r²SCAN": 18.1, "r²SCAN": 17.6}, "relaxation_volume_with_the_Fermi_level_at_the_conduction_band_Å3": {"HSE06": 15.8, "DD-r²SCAN": 15.4, "r²SCAN": 14.7}, "slopes_of_the_formation_energy": {"meV_per_%_of_biaxial_strain": {"(0 0 1), (0 1 0)": {"HSE06": -165, "DD-r²SCAN": -163, "r²SCAN": -154}, "(1 0 0)": {"HSE06": -100, "DD-r²SCAN": -100, "r²SCAN": -95}}, "meV_per_%_of_strain_under_uniaxial_stress": {"[1 1 0], [1 0 -1]": {"HSE06": -60, "DD-r²SCAN": -58, "r²SCAN": -55}, "[1 -1 0], [1 0 1]": {"HSE06": -95, "DD-r²SCAN": -94, "r²SCAN": -90}, "[0 1 1]": {"HSE06": -18, "DD-r²SCAN": -17, "r²SCAN": -15}, "[0 1 -1]": {"HSE06": -76, "DD-r²SCAN": -76, "r²SCAN": -74}}}}, {"charge": 0, "net_spin_μB": 5, "structure_in_HSE06": {"point_group_within_0.04_Å": "3m", "in_words": "One Cr lies between the sites, with 3 Si at 2.50 Å, 1 In at 2.64 Å and 6 Si at 2.73 to 2.81 Å. One In has 4 Si at 2.45 to 2.60 Å and 1 Cr at 2.64 Å, and lies 0.26 Å from a site of Si, which in the perfect crystal has 4 neighbours at a mean 2.35 Å. The host's other largest moves are Si by 0.35 Å. The largest moments, in μB, are 3.76 on Cr, 0.11 on Si, 0.11 on Si and 0.11 on Si.", "nearest_atoms_Å": ["Cr -0.76 0.76 -0.76", "In 0.76 -0.76 0.76", "Si 2.17 -2.17 2.18", "Si -2.21 2.21 0.68", "Si -2.21 -0.68 -2.21", "Si 0.68 2.21 -2.21", "Si -0.83 0.83 2.04", "Si -0.83 -2.04 -0.83", "Si 2.04 0.83 -0.83", "Si -3.49 0.75 -0.75", "Si -0.75 3.49 -0.75", "Si -0.75 0.75 -3.49"]}, "Bader_charges_and_volumes_in_HSE06": "Cr +0.68 e and 12.5 Å³; In +0.21 e and 22.7 Å³", "elastic_dipole_eV": {"HSE06": [11.6, 11.6, 11.6, -1.0, 1.0, -1.0], "DD-r²SCAN": [11.4, 11.4, 11.4, -0.9, 0.9, -0.9], "r²SCAN": [10.8, 10.8, 10.8, -0.9, 0.9, -0.9]}, "relaxation_volume_Å3": {"HSE06": 19.0, "DD-r²SCAN": 18.4, "r²SCAN": 17.8}, "slopes_of_the_formation_energy": {"meV_per_%_of_biaxial_strain": {"(0 0 1), (0 1 0), (1 0 0)": {"HSE06": -146, "DD-r²SCAN": -144, "r²SCAN": -136}}, "meV_per_%_of_strain_under_uniaxial_stress": {"[1 1 0], [1 0 -1], [0 1 1]": {"HSE06": -58, "DD-r²SCAN": -57, "r²SCAN": -54}, "[1 -1 0], [1 0 1], [0 1 -1]": {"HSE06": -79, "DD-r²SCAN": -77, "r²SCAN": -74}}}}], "levels": [{"transition": "(+1/0)", "above_the_valence_band_eV": {"HSE06": 0.35, "DD-r²SCAN": 0.33, "r²SCAN": 0.19}, "growth_of_its_distance_from_the_valence_band_meV_per_GPa": {"HSE06": 2, "DD-r²SCAN": 2, "r²SCAN": 2}, "growth_of_its_distance_from_the_conduction_band_meV_per_GPa": {"HSE06": -20, "DD-r²SCAN": -19, "r²SCAN": -19}}], "agreement_of_the_methods": "Each of the defect's volumes and slopes has 3 methods. Of the 13 that aren't close to zero, they agree on every sign, and their range is a median 7% of the largest size.", "series_in_HSE06": {"hydrostatic_pressure": {"volume_change_%": [-1.5, 0.0, 1.5], "pressure_GPa": [1.52, 0.0, -1.42], "band_gap_eV": [1.109, 1.136, 1.162], "charge_+1": {"change_in_formation_energy_meV": [174, 0, -169], "the_same_at_the_conduction_band_meV": [147, 0, -143], "mean_distance_from_Cr_to_its_8_nearest_Si_Å": [2.659, 2.672, 2.685], "mean_distance_from_In_to_its_4_nearest_Si_Å": [2.578, 2.589, 2.601]}, "charge_0": {"change_in_formation_energy_meV": [177, 0, -173], "mean_distance_from_Cr_to_its_6_nearest_Si_Å": [2.606, 2.615, 2.626], "mean_distance_from_In_to_its_4_nearest_Si_Å": [2.548, 2.558, 2.569]}, "(+1/0)_above_the_valence_band_eV": [0.349, 0.346, 0.342]}, "biaxial_strain_on_(0 0 1)_unless_another_is_named": {"strain_%": [-2.0, -1.0, 0.0, 1.0, 2.0], "stress_GPa": [-3.92, -1.9, 0.0, 1.8, 3.49], "volume_change_per_unit_strain": 1.26, "band_gap_eV": [0.89, 1.015, 1.136, 0.965, 0.799], "rise_of_the_valence_top_beyond_its_mean_slope_meV": [97, 46, 0, 86, 169], "what_spin–orbit_coupling_would_add_to_that_rise_meV": [0, 0, 0, -14, -16], "charge_+1": {"plane": ["(1 0 0)", "(1 0 0)", null, "(0 0 1)", "(0 0 1)"], "change_in_formation_energy_meV": [288, 144, 0, -94, -194], "the_same_at_the_conduction_band_meV": [42, 23, 0, -265, -531], "mean_distance_from_Cr_to_its_8_nearest_Si_Å": [2.64, 2.656, 2.672, 2.689, 2.698], "mean_distance_from_In_to_its_4_nearest_Si_Å": [2.572, 2.58, 2.589, 2.599, 2.61]}, "charge_0": {"change_in_formation_energy_meV": [288, 145, 0, -148, -297], "mean_distance_from_Cr_to_its_6_nearest_Si_Å": [2.6, 2.608, 2.615, 2.623, 2.63], "mean_distance_from_In_to_its_4_nearest_Si_Å": [2.543, 2.55, 2.558, 2.567, 2.576]}, "(+1/0)_above_the_valence_band_eV": [0.346, 0.347, 0.346, 0.292, 0.242]}, "uniaxial_stress_along_[1 1 0]_unless_another_is_named": {"strain_%": [-1.0, 0.0, 1.0], "stress_GPa": [-1.76, 0.0, 1.7], "volume_change_per_unit_strain": 0.59, "band_gap_eV": [1.027, 1.136, 1.048], "rise_of_the_valence_top_beyond_its_mean_slope_meV": [74, 0, 40], "what_spin–orbit_coupling_would_add_to_that_rise_meV": [-13, 0, -5], "charge_+1": {"direction": ["[0 1 1]", null, "[1 -1 0]"], "change_in_formation_energy_meV": [89, 0, -58], "the_same_at_the_conduction_band_meV": [-20, 0, -146], "mean_distance_from_Cr_to_its_8_nearest_Si_Å": [2.666, 2.672, 2.678], "mean_distance_from_In_to_its_4_nearest_Si_Å": [2.586, 2.589, 2.595]}, "charge_0": {"direction": ["[1 1 0]", null, "[1 -1 0]"], "change_in_formation_energy_meV": [57, 0, -79], "mean_distance_from_Cr_to_its_6_nearest_Si_Å": [2.616, 2.615, 2.624], "mean_distance_from_In_to_its_4_nearest_Si_Å": [2.556, 2.558, 2.563]}, "(+1/0)_above_the_valence_band_eV": [0.314, 0.346, 0.324]}}, "run_times": ["HSE06 relaxation and search for lower states of the perfect supercell, in the DFT code (256 atoms): 30 s on one H200.", "HSE06 relaxation and search for lower states, in the DFT code, 2 runs (257 atoms): 44 to 70 s each on one H100.", "HSE06 relaxations and searches for lower states under strain of the perfect supercell, in the DFT code, 2 runs (256 atoms): 59 to 105 s each on one H100.", "HSE06 relaxations and searches for lower states under strain of the perfect supercell, in the DFT code, 4 runs (256 atoms): 61 to 110 s each on one H200.", "HSE06 relaxations and searches for lower states under strain, in the DFT code, 2 runs (257 atoms): 281 to 476 s each on one H100.", "DD-r²SCAN relaxation and search for lower states of the perfect supercell, in the DFT code (256 atoms): 62 s on one H200.", "DD-r²SCAN relaxation and search for lower states, in the DFT code, 2 runs (257 atoms): 84 to 108 s each on one H100.", "r²SCAN relaxation and search for lower states of the perfect supercell, in the DFT code (256 atoms): 229 s on 16 vCPUs (AMD EPYC).", "r²SCAN relaxation and search for lower states, in the DFT code, 2 runs (257 atoms): 390 to 428 s each on 16 vCPUs (AMD EPYC)."]}